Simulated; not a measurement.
{"property": "local vibrational modes of a defect", "host": "crystalline InGaZnO₄, with Ga and Zn ordered in rows", "formula": "InGaZnO4", "defect": "W on a site of In paired with an interstitial O", "symbol": "W_In–O_i", "charge": "+3", "space_group_of_the_host": "P2/m", "series": ["Local modes of an interstitial O paired with another defect, in crystalline InGaZnO₄, with Ga and Zn ordered in rows", "Local modes of W_In–O_i in crystalline InGaZnO₄, with Ga and Zn ordered in rows, by charge", "Local modes of W_In–O_i(+3) across hosts"], "method": "Every value is calculated by DFT, and not measured, in the plane-wave PAW program VASP 6.6.1, and is in the meta-GGA r²SCAN unless it's under another method's name. The cell has 84 sites, on the lattice of r²SCAN in our DFT code, with one mean-value k-point, a cutoff of 500 eV and the PAW files Ga_d_GW, In_d, O_GW_new, W_sv_GW and Zn_GW. Its charge has a uniform background, and its forces no correction for that. Each run began with a rough one in PBEsol, from neutral atoms, whose mismatch in charge can set off a BRMIX warning there. The form and spin that it starts from were the lowest at this charge in HSE06, in a search of many sites, shapes and spins in our DFT code, on an earlier build, in which this charge is stable for some Fermi levels. That leaves out states whose carrier spreads into the host's bands. Such a search misses a lower form in about 4% of cases. r²SCAN relaxed that start, and moved the light atom (O#1) by ±0.02 Å along three axes. The other force constants began as the perfect supercell's in r²SCAN, with guessed springs for new bonds. Those that a local mode needs were then calculated, by further moves along it, until at least 95% of it lay along calculated moves. That analysis is by our own code. To compare methods, the screened hybrid HSE06 and the GGAs PBEsol and RPBE were each set to relax the defect in that cell, and to move it there along the highest of those modes, up to three (only the highest of a degenerate set), allowing for a small change in their shape. All keep that one lattice. Each method's own would change its values. There is no dispersion term, spin–orbit coupling, temperature or zero-point expansion of the lattice.", "lab_check": "For modes of heavier atoms, r²SCAN passed a check against 45 measured lines in semiconductors, with none in an oxide. It found no mode for one. Its harmonic values of the rest were 2.0% off on average and 9% at worst, and its changes between defects in one host were 8% off, with the right sign in 269 of the 270 that were over 3%. HSE06 was about 2% off, and PBEsol and RPBE 3 to 4% too low. Over both H and heavier atoms, 45 isotope shifts were 4.6% off. Most of the measured lines were read in abstracts, reviews and tables, and no mode in a gap of the host's bands was among them.", "known_error": "In 95 defects in oxides, nitrides and other crystals with wide gaps, a cell of about twice this size changed local modes by 0.5% on average and 2.6% at most, but for one that relaxed otherwise. A 2×2×2 k-mesh changed those of about 120 defects by 0.2% on average and 3% at most. Harder PAW files at 950 eV changed 115 defects' modes by 0.5% on average and 7% at most. Moving every atom changed three defects' by at most 0.2%. A mode near a band's edge can count as local in one cell and not in another, and one can be missed if it's weakly localised, above all in a gap, or if it lies mostly on a displaced neighbour. Under 1,000 cm⁻¹ HSE06's values, which come from its forces, are now and then rough. ", "definitions": "A local mode here lies outside the perfect crystal's phonon bands (over 1% above their top, or in a gap and 2.5% clear of them), and has at least 30% of its kinetic energy on the light atoms and their neighbours. The defect's other atoms may have modes of their own, which are given apart, and only where they were calculated and lie over 2% above the bands. The point group is that of the atoms within about 3 Å of the defect, to 0.05 Å. Modes that it makes degenerate are given as one, at their mean, since the cell's shape and its k-points can split them, and can lower the point group too. Wavenumbers are harmonic unless they're called anharmonic, and are for each element's commonest isotope. Whether a mode shows in infrared absorption or Raman scattering isn't calculated. A light atom's force constants and own wavenumbers are with every other atom held, along its three principal axes, and aren't lines of a spectrum. Its quartiles are those of the wavenumbers among which its kinetic energy along that axis is shared once all atoms move. Inside the host's bands these are rough, since they rest mostly on the perfect crystal's force constants, and are no sharp lines. A small v is a vacancy.", "notes": ["The partly guessed force constants suggest a further mode above the host's bands, on the defect's other atoms, and higher than the local modes. It wasn't calculated, and may be false."], "structure_in_r²SCAN": {"shape": "One W lies 0.52 Å from a 6-fold site of In, with 7 O at 1.86 to 2.22 Å. One O lies between the sites, with 1 O at 1.43 Å and 1 W at 1.97 Å. Those two atoms are 1.97 Å apart.", "point_group": "C1", "atoms_Å": {"O#1": "0.000 0.000 0.000", "O#2": "-1.193 -0.788 0.047", "W#3": "0.919 0.439 1.687", "O#4": "0.907 0.416 3.904"}, "largest_force_left_eV/Å": 0.009}, "electrons_in_r²SCAN": {"net_spin_μB": 0, "least_gap_within_one_spin_at_the_k_point_eV": 2.38, "energies_of_other_net_spins_above_it_unrelaxed_eV": {"2 μB": 2.57}}, "top_of_the_host's_phonon_bands_in_r²SCAN": "697 cm⁻¹, from the force constants of a perfect cell of 168 sites. Those lack the long-range field of the longest longitudinal optical waves, which may lie higher, or in a gap. Without that field a gap among the optical bands can also close, and a mode in it then isn't listed.", "local_modes": [{"r²SCAN_wavenumber_cm⁻¹": 987, "degeneracy": 1, "lies": "42% above the host's phonon bands", "motion": "It mainly stretches O#2–O#1.", "shares_of_its_kinetic_energy": {"O#1": 0.57, "O#2": 0.42}, "moves_for_a_longest_of_1": {"O#1": "0.84 0.52 0.14", "O#2": "-0.72 -0.47 0.10"}, "changes_of_bonds_with_those_moves": {"O#1–O#2": 1.84, "O#1–W#3": -0.65}, "isotopes_in_r²SCAN": [{"change": "¹⁸O in place of ¹⁶O at O#1", "wavenumber_cm⁻¹": 956, "shift_cm⁻¹": -31.6}, {"change": "¹⁸O in place of ¹⁶O at O#2", "wavenumber_cm⁻¹": 964, "shift_cm⁻¹": -23.4}], "by_method_cm⁻¹": {"r²SCAN": 987, "HSE06": 1079, "PBEsol": 979, "RPBE": 953}, "methods'_range_as_%_of_their_mean": 12.6}], "light_atoms_in_r²SCAN": [{"atom": "O#1", "neighbours_Å": {"O#2": 1.431, "W#3": 1.971}, "angle_between_them_°": 119, "principal_axes": [{"axis": "-0.84 -0.51 -0.19", "force_constant_eV/Å²": 35.1, "own_wavenumber_cm⁻¹": 772, "quartiles_cm⁻¹": [290, 990, 990]}, {"axis": "-0.14 -0.13 0.98", "force_constant_eV/Å²": 17.5, "own_wavenumber_cm⁻¹": 546, "quartiles_cm⁻¹": [500, 540, 600]}, {"axis": "-0.52 0.85 0.04", "force_constant_eV/Å²": 2.78, "own_wavenumber_cm⁻¹": 217, "quartiles_cm⁻¹": [120, 190, 220]}]}], "bonds_by_method_Å": {"O#1–O#2": {"r²SCAN": 1.431, "HSE06": 1.403, "PBEsol": 1.42, "RPBE": 1.438}}, "host_crystal": {"primitive_cell_Å": ["6.6346 0.0248 0.0275", "-1.6479 2.8543 0.0000", "1.6985 0.9806 8.6074"], "supercell_matrices": {"84 sites": [[1, 2, -1], [0, -2, -1], [-1, 2, 0]]}}, "run_times": ["r²SCAN relaxation, force constants and local modes, in VASP, in the small cell (85 atoms): 5,549 s on 16 vCPUs (AMD EPYC).", "HSE06 relaxation and displacements, in VASP, in the small cell (85 atoms): 4,787 s on 32 vCPUs (AMD EPYC).", "PBEsol relaxation and displacements, in VASP, in the small cell (85 atoms): 1,154 s on 16 vCPUs (AMD EPYC).", "RPBE relaxation and displacements, in VASP, in the small cell (85 atoms): 864 s on 16 vCPUs (AMD EPYC).", "r²SCAN single point at another spin, in VASP, in the small cell (85 atoms): 581 s on 16 vCPUs (AMD EPYC)."]}